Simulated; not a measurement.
{"property": "local vibrational modes of a defect", "host": "α-Al₂O₃", "formula": "Al2O3", "defect": "Hf on a site of Al paired with N on a site of O", "symbol": "Hf_Al–N_O", "charge": "0", "space_group_of_the_host": "R-3c", "series": ["Local modes of N on a site of O paired with another defect, in α-Al₂O₃", "Local modes of Hf_Al–N_O in α-Al₂O₃, by charge", "Local modes of Hf_Al–N_O(0) across hosts"], "method": "Every value is calculated by DFT, and not measured, in the plane-wave PAW program VASP 6.6.1, and is in the meta-GGA r²SCAN unless it's under another method's name. The cell has 80 sites, on the lattice of r²SCAN in our DFT code, with one mean-value k-point, a cutoff of 500 eV and the PAW files Al, Hf_sv_GW, N_GW_new and O_GW_new. Each run began with a rough one in PBEsol. The form and spin that it starts from were the lowest at this charge in HSE06, in a search of many sites, shapes and spins in our DFT code, on an earlier build, in which this charge is stable for some Fermi levels. That leaves out states whose carrier spreads into the host's bands. Such a search misses a lower form in about 4% of cases. r²SCAN relaxed that start, and moved the light atom (N#1) by ±0.02 Å along three axes. The other force constants began as the perfect supercell's in r²SCAN, with guessed springs for new bonds. Those that a local mode needs were then calculated, by further moves along it, until at least 95% of it lay along calculated moves. That analysis is by our own code. To compare methods, the screened hybrid HSE06 and the GGAs PBEsol and RPBE were each set to relax the defect in that cell, and to move it there along the highest of those modes, up to three (only the highest of a degenerate set), allowing for a small change in their shape. All keep that one lattice. Each method's own would change its values. There is no dispersion term, spin–orbit coupling, temperature or zero-point expansion of the lattice.", "lab_check": "For modes of heavier atoms, r²SCAN passed a check against 45 measured lines in semiconductors, with none in an oxide. It found no mode for one. Its harmonic values of the rest were 2.0% off on average and 9% at worst, and its changes between defects in one host were 8% off, with the right sign in 269 of the 270 that were over 3%. HSE06 was about 2% off, and PBEsol and RPBE 3 to 4% too low. Over both H and heavier atoms, 45 isotope shifts were 4.6% off. Most of the measured lines were read in abstracts, reviews and tables, and no mode in a gap of the host's bands was among them.", "known_error": "In 95 defects in oxides, nitrides and other crystals with wide gaps, a cell of about twice this size changed local modes by 0.5% on average and 2.6% at most, but for one that relaxed otherwise. A 2×2×2 k-mesh changed those of about 120 defects by 0.2% on average and 3% at most. Harder PAW files at 950 eV changed 115 defects' modes by 0.5% on average and 7% at most. Moving every atom changed three defects' by at most 0.2%. A mode near a band's edge can count as local in one cell and not in another, and one can be missed if it's weakly localised, above all in a gap, or if it lies mostly on a displaced neighbour. Under 1,000 cm⁻¹ HSE06's values, which come from its forces, are now and then rough. ", "definitions": "A local mode here lies outside the perfect crystal's phonon bands (over 1% above their top, or in a gap and 2.5% clear of them), and has at least 30% of its kinetic energy on the light atoms and their neighbours. The defect's other atoms may have modes of their own, which are given apart, and only where they were calculated and lie over 2% above the bands. The point group is that of the atoms within about 3 Å of the defect, to 0.05 Å. Modes that it makes degenerate are given as one, at their mean, since the cell's shape and its k-points can split them, and can lower the point group too. Wavenumbers are harmonic unless they're called anharmonic, and are for each element's commonest isotope. Whether a mode shows in infrared absorption or Raman scattering isn't calculated. A light atom's force constants and own wavenumbers are with every other atom held, along its three principal axes, and aren't lines of a spectrum. Its quartiles are those of the wavenumbers among which its kinetic energy along that axis is shared once all atoms move. Inside the host's bands these are rough, since they rest mostly on the perfect crystal's force constants, and are no sharp lines. A small v is a vacancy.", "notes": ["In the search r²SCAN preferred a somewhat different structure, so in r²SCAN this one may be metastable."], "structure_in_r²SCAN": {"shape": "One Hf lies on a 6-fold site of Al, with 5 O at 1.98 to 2.14 Å and 1 N at 2.01 Å. One N lies on a 4-fold site of O, with 3 Al at 1.84 to 1.94 Å and 1 Hf at 2.01 Å. Those two atoms are 2.01 Å apart.", "point_group": "C1", "atoms_Å": {"N#1": "0.000 0.000 0.000", "Al#2": "0.772 -1.483 -0.769", "Al#3": "-1.660 -0.154 0.832", "Al#4": "0.763 1.213 -1.305", "Hf#5": "0.736 1.189 1.440"}, "largest_force_left_eV/Å": 0.008}, "electrons_in_r²SCAN": {"net_spin_μB": 0, "least_gap_within_one_spin_at_the_k_point_eV": 5.3, "energies_of_other_net_spins_above_it_unrelaxed_eV": {"2 μB": 5.5}}, "top_of_the_host's_phonon_bands_in_r²SCAN": "877 cm⁻¹, from the force constants of a perfect cell of 190 sites. Those lack the long-range field of the longest longitudinal optical waves, which may lie higher, or in a gap. Without that field a gap among the optical bands can also close, and a mode in it then isn't listed.", "local_modes": [{"r²SCAN_wavenumber_cm⁻¹": 926, "degeneracy": 1, "lies": "6% above the host's phonon bands, but so near them that the longest longitudinal optical waves, which the cell lacks, may reach it", "shares_of_its_kinetic_energy": {"N#1": 0.65, "Al#2": 0.05}, "moves_for_a_longest_of_1": {"N#1": "-0.18 0.68 0.71", "Al#2": "0.07 -0.16 -0.12", "Al#3": "0.03 -0.05 -0.07", "Al#4": "0.01 -0.04 -0.07"}, "changes_of_bonds_with_those_moves": {"N#1–Al#2": 1.12, "N#1–Al#3": -0.47, "N#1–Al#4": 0.16, "N#1–Hf#5": -0.87}, "direction_of_N#1's_move": "44° from the c axis", "isotopes_in_r²SCAN": [{"change": "¹⁵N in place of ¹⁴N at N#1", "wavenumber_cm⁻¹": 907, "shift_cm⁻¹": -18.9}], "by_method_cm⁻¹": {"r²SCAN": 926, "HSE06": 926, "PBEsol": 906, "RPBE": 915}, "methods'_range_as_%_of_their_mean": 2.2}], "light_atoms_in_r²SCAN": [{"atom": "N#1", "neighbours_Å": {"Al#2": 1.841, "Al#3": 1.863, "Al#4": 1.939, "Hf#5": 2.007}, "principal_axes": [{"axis": "-0.20 0.67 0.72", "force_constant_eV/Å²": 36.7, "own_wavenumber_cm⁻¹": 844, "quartiles_cm⁻¹": [810, 930, 930]}, {"axis": "0.84 0.50 -0.23", "force_constant_eV/Å²": 27.1, "own_wavenumber_cm⁻¹": 725, "quartiles_cm⁻¹": [670, 770, 830]}, {"axis": "-0.51 0.55 -0.66", "force_constant_eV/Å²": 15.8, "own_wavenumber_cm⁻¹": 553, "quartiles_cm⁻¹": [440, 550, 640]}]}], "bonds_by_method_Å": {"mean from N#1 to Al#2 and Al#3": {"r²SCAN": 1.852, "HSE06": 1.851, "PBEsol": 1.851, "RPBE": 1.847}}, "host_crystal": {"primitive_cell_Å": ["-4.7596 0.0000 0.0000", "2.3798 -4.1219 0.0000", "-2.3798 1.3740 4.3321"], "supercell_matrices": {"80 sites": [[-2, -2, 0], [-2, 0, 0], [0, 0, -2]]}}, "run_times": ["r²SCAN relaxation, force constants and local modes, in VASP, in the small cell (80 atoms): 841 s on 16 vCPUs (AMD EPYC).", "HSE06 relaxation and displacements, in VASP, in the small cell (80 atoms): 1,464 s on 16 vCPUs (AMD EPYC).", "PBEsol relaxation and displacements, in VASP, in the small cell (80 atoms): 300 s on 16 vCPUs (AMD EPYC).", "RPBE relaxation and displacements, in VASP, in the small cell (80 atoms): 188 s on 16 vCPUs (Intel Xeon).", "r²SCAN single point at another spin, in VASP, in the small cell (80 atoms): 110 s on 16 vCPUs (Intel Xeon)."]}